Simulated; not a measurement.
{"series": "The ideal strength of wurtzite AlN in tension along [0 0 0 1], with a guest on 1 of 6 Al sites", "what_changes": "the guest", "about": "These values are gathered from the members' own records, and the series may have further members that aren't given here. A pair of members is compared in the methods that have both. The methods disagree on it if two put it in opposite orders, each by more than any stated margin, and it's otherwise too close to tell if one is within that margin. Signs are counted likewise. A percentage is null where the mean size is within the margin. Agreement between methods doesn't show that they're right.", "quantities": [{"quantity": "the peak stress, in GPa", "methods_and_checks": ["The ideal strength is the first peak of the true stress against the engineering strain, along a path that keeps the cell's periodicity and the symmetry that the load leaves. It is an upper bound for a crystal with no defects, and real ones usually fail far below it. But where a guest's first peak comes at under 65% of the strain of the pure host's, its path is followed on, and a clearly higher peak is given in its place, unless the cell keeps a strain of over 5% along the load, or a change in energy of over 0.2 eV, once it's unloaded from there. Each functional followed its own path in VASP 6.6.1 (a patched build), but any value of HSE06's is an estimate from a single point. Earlier instabilities were tested only in the pure host. Values of this sort haven't been checked against measurements."], "members": [{"member": "B", "r2SCAN": 28.1, "PBEsol": 30.7, "RPBE": 25.1, "HSE06": 30.6}, {"member": "Sc", "r2SCAN": 36.7, "PBEsol": 35.6, "RPBE": 30.5, "HSE06": 36.5}, {"member": "Ga", "r2SCAN": 41.0, "PBEsol": 39.5, "RPBE": 33.6, "HSE06": 41.0}, {"member": "Y", "r2SCAN": 32.9, "PBEsol": 31.9, "RPBE": 27.2, "HSE06": 32.8}], "agreement": {"margin": 0.2, "all methods": {"on_each_member's_sign": {"agree": 4, "disagree": 0}, "on_each_pair's_order": {"agree": 6, "disagree": 0}}, "PBEsol against r2SCAN": {"on_each_member's_sign": {"agree": 4, "disagree": 0}, "on_each_pair's_order": {"agree": 6, "disagree": 0}, "mean_difference": -0.25, "mean_absolute_difference_as_percent_of_the_mean_size": 4.5, "mean_absolute_difference_in_changes_between_members_as_percent_of_their_mean_size": 29.2}, "RPBE against r2SCAN": {"on_each_member's_sign": {"agree": 4, "disagree": 0}, "on_each_pair's_order": {"agree": 6, "disagree": 0}, "mean_difference": -5.58, "mean_absolute_difference_as_percent_of_the_mean_size": 16.1, "mean_absolute_difference_in_changes_between_members_as_percent_of_their_mean_size": 32.2}, "HSE06 against r2SCAN": {"on_each_member's_sign": {"agree": 4, "disagree": 0}, "on_each_pair's_order": {"agree": 6, "disagree": 0}, "mean_difference": 0.55, "mean_absolute_difference_as_percent_of_the_mean_size": 2.0, "mean_absolute_difference_in_changes_between_members_as_percent_of_their_mean_size": 19.3}}}, {"quantity": "the peak stress's change from the pure host's, in per cent", "methods_and_checks": ["The ideal strength is the first peak of the true stress against the engineering strain, along a path that keeps the cell's periodicity and the symmetry that the load leaves. It is an upper bound for a crystal with no defects, and real ones usually fail far below it. But where a guest's first peak comes at under 65% of the strain of the pure host's, its path is followed on, and a clearly higher peak is given in its place, unless the cell keeps a strain of over 5% along the load, or a change in energy of over 0.2 eV, once it's unloaded from there. Each functional followed its own path in VASP 6.6.1 (a patched build), but any value of HSE06's is an estimate from a single point. Earlier instabilities were tested only in the pure host. Values of this sort haven't been checked against measurements."], "members": [{"member": "B", "r2SCAN": -34.2, "PBEsol": -25.3, "RPBE": -29.4}, {"member": "Sc", "r2SCAN": -14.0, "PBEsol": -13.4, "RPBE": -14.1}, {"member": "Ga", "r2SCAN": -4.1, "PBEsol": -3.8, "RPBE": -5.4}, {"member": "Y", "r2SCAN": -23.0, "PBEsol": -22.3, "RPBE": -23.5}], "agreement": {"margin": 2.0, "all methods": {"on_each_member's_sign": {"agree": 4, "disagree": 0}, "on_each_pair's_order": {"agree": 6, "disagree": 0}}, "PBEsol against r2SCAN": {"on_each_member's_sign": {"agree": 4, "disagree": 0}, "on_each_pair's_order": {"agree": 6, "disagree": 0}, "mean_difference": 2.62, "mean_absolute_difference_as_percent_of_the_mean_size": 13.9, "mean_absolute_difference_in_changes_between_members_as_percent_of_their_mean_size": 26.1}, "RPBE against r2SCAN": {"on_each_member's_sign": {"agree": 4, "disagree": 0}, "on_each_pair's_order": {"agree": 6, "disagree": 0}, "mean_difference": 0.725, "mean_absolute_difference_as_percent_of_the_mean_size": 8.9, "mean_absolute_difference_in_changes_between_members_as_percent_of_their_mean_size": 18.8}}}]}